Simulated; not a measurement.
{"formula": "Ba3RhGa3", "space_group": "C2/m", "property": "orbital make-up of the electronic states", "method": {"name": "r²SCAN, with Löwdin's projections of the states", "program": "our DFT code", "known_error": "In our tests on 61 crystals, our DFT code and VASP agreed within 0.05 eV on a centre and 1 point on a share nine times in ten, but another choice of orbitals often changes a share by 10 to 60% of itself, and typically moves a centre by 0.1 eV, or by 0.3 for an early metal's d and 0.7 for a metal's p."}, "notes": ["Our DFT code projects the states on free atoms' orbitals, made orthogonal by Löwdin's method, and our own script averages over energy, so counts and shares are approximate.", "A shell's centre is the mean energy of the middle 80% of its filled states, over all its element's atoms, and its marks are the means around their 10% and 90% points. Its count includes its share of the bonds, so a formally empty shell has one too.", "Energies are from the Fermi level, and states are counted down to −12 eV, or −17 for Ba 5p, Ga 4s and Ga 4p. A shell may have gaps between its marks, so its centre is a mean and needn't be a level. Weight in a distant band can pull a mark far out, and the centre too.", "Densities of states are of both spins, and are converged to about 5%, except beside narrow peaks and in dips. Those at the Fermi level are averaged over about 0.1 eV, so beside a steep edge they take in its tail.", "The rest of the states lies in shells that aren't named, such as most elements' outer s, or in no orbital, as between the atoms. Most metals' empty p shells aren't projected on, so their neighbours' counts and shares take in part of that weight.", "The empty d shell of Ba is projected on for the shares, and not for the counts.", "The d shell of Ba is wide enough to take in part of the neighbours' states, so its weight at the Fermi level can be too high.", "These states are calculated without spin–orbit coupling, which would split Ba 5p."], "structure": {"cell": {"a": 13.128, "b": 4.338, "c": 16.07, "beta": 110.34}, "sites": [["Ba", "4i", 0.0176, 0, 0.3914], ["Ba", "4i", 0.1097, 0, 0.9189], ["Ba", "4i", 0.2448, 0, 0.2412], ["Rh", "4i", 0.2797, 0, 0.6127], ["Ga", "4i", 0.3006, 0, 0.4623], ["Ga", "4i", 0.4076, 0, 0.9214], ["Ga", "4i", 0.4487, 0, 0.7578]], "relaxed_in": "r²SCAN", "starting_structure": "a guess, made by putting other elements into a known structure and scaling its cell"}, "values": {"filled_shells": {"Ba 5p": {"electrons_per_atom": 5.9, "centre_eV": -13.97, "lower_mark_eV": -14.3, "upper_mark_eV": -13.7}, "Rh 4d": {"electrons_per_atom": 8.6, "centre_eV": -2.14, "lower_mark_eV": -3.4, "upper_mark_eV": -1.1}, "Ga 4s": {"electrons_per_atom": 1.5, "centre_eV": -5.86, "lower_mark_eV": -7.4, "upper_mark_eV": -2.9}, "Ga 4p": {"electrons_per_atom": 2.5, "centre_eV": -1.68, "lower_mark_eV": -6.6, "upper_mark_eV": -0.2}}, "states_at_the_fermi_level_per_eV_per_atom": 0.64, "mean_states_per_eV_per_atom_in_ranges_from_the_fermi_level": {"−1.5 to 0 eV": 0.69, "−0.3 to 0 eV": 0.76, "0 to 0.3 eV": 0.62, "0 to 1.5 eV": 0.8}, "shares_at_the_fermi_level_percent": {"Ga 4p": 43, "Ba 5d": 36, "Rh 4d": 12, "Ga 4s": 2, "the rest": 8}, "states_at_the_fermi_level_per_eV_per_atom_of_its_element": {"Ba 5d": 0.53, "Rh 4d": 0.52, "Ga 4s": 0.031, "Ga 4p": 0.64}}, "ground_state": {"method": "r²SCAN", "program": "our DFT code", "energy_above_hull_meV_per_atom": 85, "magnetic_order": "none"}, "notes_on_the_results": {"notes": ["Within 1.5 eV of the Fermi level the density of states, per eV and atom and averaged over about 0.1 eV, is highest (1.12) at +1.15 eV. Within 1.5 eV of the Fermi level it is lowest (0.50) at the lower end of that range."]}, "run_times": {"this_property": ["Our DFT code, r²SCAN single point with density of states, 2 runs (14 atoms, 9×9×9 k-mesh, 16×16×16 k-mesh for the density of states): 5.5 to 5.7 min each on 16 vCPUs (AMD EPYC).", "Of these, the runs added for the analysis of the shells (methods run: r²SCAN) used 92 vCPU-minutes.", "Of these, the runs added for the analysis of the Fermi level (methods run: r²SCAN) used 87 vCPU-minutes.", "A calculation may also rest on runs that weren't added for it."]}}